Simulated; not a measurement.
{"series": "Local modes of Al_Ga–Si_Ga(+1) across hosts", "what_changes": "the host", "about": "These values are gathered from the members' own records, and the series may have further members that aren't given here. A pair of members is compared in the methods that have both. The methods disagree on it if two put it in opposite orders, each by more than any stated margin, and it's otherwise too close to tell if one is within that margin. Signs are counted likewise. A percentage is null where the mean size is within the margin. Agreement between methods doesn't show that they're right.", "quantities": [{"quantity": "the harmonic wavenumber of the highest local vibrational mode of the defect's light atoms and their neighbours, in cm⁻¹", "methods_and_checks": ["Plane-wave PAW DFT in VASP, by finite displacements, in cells of 64 to 224 sites. Each method relaxes the defect itself, on one fixed lattice. A mode counts as local only outside the host's phonon bands, so a defect with none may still vibrate faster than one whose mode lies in a gap between them. Another method's value is for the mode that is highest in r²SCAN, though it may not be that method's own highest. It's r²SCAN's value times their ratio, which may be from a smaller cell or fewer k-points. A small v is a vacancy. For modes of heavier atoms, r²SCAN passed a check against 45 measured lines in semiconductors, with none in an oxide. It found no mode for one. Its harmonic values of the rest were 2.0% off on average and 9% at worst, and its changes between defects in one host were 8% off, with the right sign in 269 of the 270 that were over 3%. HSE06 was about 2% off, and PBEsol and RPBE 3 to 4% too low."], "members": [{"member": "crystalline InGaZnO₄, with Ga and Zn ordered in rows", "note": "In r²SCAN it lies 31% above the host's phonon bands. The light atom with the largest share is Si (41%), which is nearest to O at 1.63 Å and O at 1.66 Å.", "r²SCAN": 911.0, "HSE06": 917.0, "PBEsol": 871.0, "RPBE": 895.0}, {"member": "wurtzite GaN", "note": "In r²SCAN it lies 5% above the host's phonon bands, but so near them that the longest longitudinal optical waves, which the cell lacks, may reach it. The light atom with the largest share is Si (21%), which is nearest to N at 1.78 Å and N at 1.78 Å.", "r²SCAN": 779.0, "HSE06": 784.0, "PBEsol": 759.0, "RPBE": 776.0}, {"member": "β-Ga₂O₃", "note": "In r²SCAN it lies 10% above the host's phonon bands. The light atom with the largest share is Si (36%), which is nearest to O at 1.65 Å and O at 1.65 Å.", "r²SCAN": 892.0, "HSE06": 903.0, "PBEsol": 870.0, "RPBE": 883.0}], "agreement": {"margin": 10.0, "all methods": {"on_each_member's_sign": {"agree": 3, "disagree": 0}, "on_each_pair's_order": {"agree": 2, "disagree": 0, "too_close_to_tell": 1}}, "HSE06 against r²SCAN": {"on_each_member's_sign": {"agree": 3, "disagree": 0}, "on_each_pair's_order": {"agree": 3, "disagree": 0}, "mean_difference": 7.33, "mean_absolute_difference_as_percent_of_the_mean_size": 0.9, "mean_absolute_difference_in_changes_between_members_as_percent_of_their_mean_size": 4.5}, "PBEsol against r²SCAN": {"on_each_member's_sign": {"agree": 3, "disagree": 0}, "on_each_pair's_order": {"agree": 2, "disagree": 0, "too_close_to_tell": 1}, "mean_difference": -27.3, "mean_absolute_difference_as_percent_of_the_mean_size": 3.2, "mean_absolute_difference_in_changes_between_members_as_percent_of_their_mean_size": 15.2}, "RPBE against r²SCAN": {"on_each_member's_sign": {"agree": 3, "disagree": 0}, "on_each_pair's_order": {"agree": 3, "disagree": 0}, "mean_difference": -9.33, "mean_absolute_difference_as_percent_of_the_mean_size": 1.1, "mean_absolute_difference_in_changes_between_members_as_percent_of_their_mean_size": 9.8}}}]}